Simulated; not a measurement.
{"series": "Thermal ALD on Mo₅Si₃(110) from Mo(CO)6", "what_changes": "the co-reactant", "about": "These values are gathered from the members' own records, and the series may have further members that aren't given here. A pair of members is compared in the methods that have both. The methods disagree on it if two put it in opposite orders, each by more than any stated margin, and it's otherwise too close to tell if one is within that margin. Signs are counted likewise. A percentage is null where the mean size is within the margin. Agreement between methods doesn't show that they're right.", "quantities": [{"quantity": "the lowest temperature at which the film grows, limited or not, in K", "methods_and_checks": ["Our own mean-field simulations of thermal ALD on one face of the film, every 25 °C from 50 to 650 °C, with rate constants from plane-wave DFT: rev-vdW-DF2's structures and vibrations, and each functional's single points. Doses are 10 Pa of the precursor for 2 s and 100 Pa of each co-reactant for 10 s. optB88-vdW is close kin to rev-vdW-DF2, and RPBE has no dispersion, which can give a molecule a false barrier to landing. The model has only the film's own surface and buries free carbon only where a quantity says so, so it can miss the decomposition that ends a real window. It assumes that by-products never return, so that an uphill cycle can run, that a dose of Si or B limits itself, and that just one layer of a compound film can react in a cycle, and mixes freely. It also assumes that H and a co-reactant's own species don't crowd the precursor's, though in DFT's layers they do. Many windows rest on that, so a note gives rev-vdW-DF2's value with shared crowding where it differs. Each cycle has its own list of steps, whose choice can change a carbon-bearing precursor's growth hundreds of times, and decide whether there is any. A full layer can jam, since a step's products need their whole size in it, which can give a false lack of growth. Growth can be very sensitive to those sizes: making one residue 7% smaller cut one cycle's a hundredfold, and giving fragments that differ only in H their own sizes, in place of one, moved some onsets by over 200 K, in several functionals alike. Growth counts as the film's where it's near its composition, the precursor doesn't go on depositing with its residues, and no one foreign solid stays favoured, with over one atom a nm² of its foreign elements on the face, through all the doses (in unlimited growth, the precursor's) of the last cycle, or of most of the last ones where they swing. One usually is after some dose, so a real film may be impure. Growth doesn't count as self-limited where a longer dose of the precursor, or of a co-reactant with Al or Zn, was found to raise the deposit steeply, to several layers. All four functionals put every checked deposition from a halide, a carbonyl or RuO4 too far uphill, by about half of its enthalpy's mean size, so a lack of growth, or etching, may be false even where they agree. This model missed our pass mark against published processes (70% of each outcome right, and temperatures within 50 K, better than guessing their median and 75% in order). So did an earlier version, whose cases guided its changes. It ran at its own doses, on flat faces, and is fitted to no case, but wasn't built blind to any. Growth counted, self-limited or not, at any temperature that the paper tried, unless one foreign solid stayed favoured. The figures are rev-vdW-DF2's. Its new cases are too few for a pass. Of 6 processes that grew the metal, it grew it in 3, but all of those are just old cases with one more dose. In 6 that grew an oxide or a nitride, it grew no metal, but nothing else either. For 7 precursors, its temperatures of decomposition were a mean 219 K from the published ones (42% of the absolute temperature; +162 K with its sign), or 120 K (23%; +40 K) if their carbon can become graphite, against 85 K for guessing their median. Many of the published ones are only upper bounds, and one is disputed. On the old cases, which are no test of the changes, it grew the metal in 19 of the 24 that did (RPBE in 4, and rev-vdW-DF2 in 2 if every adsorbate crowds every other), and wrongly in 3 of the 11 that didn't. It was off by 78 K (16%; +58 K) in 18 lowest reported temperatures of growth, against 47 K for guessing, and by 267 K (50%; +255 K) in 8 of decomposition, or 126 K (24%; +37 K) with graphite, against 86 K. Temperatures outside 50 to 650 °C count as those ends, and without graphite 9 of the 15 precursors didn't decompose below 650 °C. Most of the processes that grew the metal burn the ligands of Ru, Rh or Ir, and none confirms the model's growth from a chloride, or of a silicide or an aluminide. The model also missed our pass mark on published processes for Co, Cu, Ni, Pt, W and four nitrides, with no silicide or aluminide among them. They were listed beforehand, but the model was then changed after runs on closely related cycles, and a few weren't calculated. In rev-vdW-DF2 it grew the metal in 13 of 15 that did (7 if every adsorbate crowds every other, and 4 in RPBE), though two of those were only a Cu precursor's own decomposition. The count stayed at 13 until more of nitrogen's steps were added, which made it 14, but that came after these results had been seen, so the gain is no test. It grew the metal in just 2 of 12 more that had been set aside as poorer tests. It grew a conducting nitride in 2 of 10 that did, and only from 450 °C. Of 28 that gave an oxide, another nitride or nothing, it wrongly grew the conductor in 11 (4 with that crowding), and nothing in 14. With O₂ or O₃ as the only co-reactant, all 12 processes of Co, Cu, Ni and W really gave oxides, but it gave the metal in 7. It was off by a mean 122 K (23% of the absolute temperature; +89 K with its sign) in 11 lowest reported temperatures of growth, most of all on the nitrides, against 79 K for guessing their median. In 11 temperatures of decomposition, many only bounds and none on Cu or Ni, it was off by 264 K (51%; +264 K), or 135 K (26%; +84 K) with graphite, against 66 K. Those figures count as 650 °C the 2 that didn't grow below that, and the 7 that didn't decompose (1 with graphite)."], "members": [{"member": "Si2Cl6 and then H2", "note": "None up to 923 K in rev-vdW-DF2, r²SCAN+rVV10, optB88-vdW and RPBE. Any metal from the precursor by itself grows at this compound face's rates, though it would soon cover the face, so such growth may be false. The precursor's carbon has no sink in the model's main runs, so any that stays shuts the face, and limits the growth by assumption. A lack of deposition by the precursor alone, or a window's upper end, is therefore no sign that it's stable. In the other limit, if its carbon can also become graphite with no barrier, which may be too easy, the precursor alone first goes on depositing at 450 °C in rev-vdW-DF2. Only bare C atoms and chains become graphite, so any other fragments can jam the face, and delay that by over 100 K."}, {"member": "Si2H6", "note": "None up to 923 K in rev-vdW-DF2, r²SCAN+rVV10, optB88-vdW and RPBE. Any metal from the precursor by itself grows at this compound face's rates, though it would soon cover the face, so such growth may be false. The precursor's carbon has no sink in the model's main runs, so any that stays shuts the face, and limits the growth by assumption. A lack of deposition by the precursor alone, or a window's upper end, is therefore no sign that it's stable. In the other limit, if its carbon can also become graphite with no barrier, which may be too easy, the precursor alone first goes on depositing at 450 °C in rev-vdW-DF2. Only bare C atoms and chains become graphite, so any other fragments can jam the face, and delay that by over 100 K."}, {"member": "Si3H8", "note": "None up to 923 K in rev-vdW-DF2, r²SCAN+rVV10, optB88-vdW and RPBE. Any metal from the precursor by itself grows at this compound face's rates, though it would soon cover the face, so such growth may be false. The precursor's carbon has no sink in the model's main runs, so any that stays shuts the face, and limits the growth by assumption. A lack of deposition by the precursor alone, or a window's upper end, is therefore no sign that it's stable. In the other limit, if its carbon can also become graphite with no barrier, which may be too easy, the precursor alone first goes on depositing at 450 °C in rev-vdW-DF2. Only bare C atoms and chains become graphite, so any other fragments can jam the face, and delay that by over 100 K."}, {"member": "SiCl4 and then H2", "note": "None up to 923 K in RPBE. Any metal from the precursor by itself grows at this compound face's rates, though it would soon cover the face, so such growth may be false. The precursor's carbon has no sink in the model's main runs, so any that stays shuts the face, and limits the growth by assumption. A lack of deposition by the precursor alone, or a window's upper end, is therefore no sign that it's stable. In the other limit, if its carbon can also become graphite with no barrier, which may be too easy, the precursor alone first goes on depositing at 450 °C in rev-vdW-DF2. Only bare C atoms and chains become graphite, so any other fragments can jam the face, and delay that by over 100 K.", "rev-vdW-DF2": 848.0, "r²SCAN+rVV10": 698.0}, {"member": "SiH2Cl2", "note": "None up to 923 K in rev-vdW-DF2, r²SCAN+rVV10, optB88-vdW and RPBE. Any metal from the precursor by itself grows at this compound face's rates, though it would soon cover the face, so such growth may be false. The precursor's carbon has no sink in the model's main runs, so any that stays shuts the face, and limits the growth by assumption. A lack of deposition by the precursor alone, or a window's upper end, is therefore no sign that it's stable. In the other limit, if its carbon can also become graphite with no barrier, which may be too easy, the precursor alone first goes on depositing at 450 °C in rev-vdW-DF2. Only bare C atoms and chains become graphite, so any other fragments can jam the face, and delay that by over 100 K. "}, {"member": "SiH2I2", "note": "None up to 923 K in rev-vdW-DF2, r²SCAN+rVV10, optB88-vdW and RPBE. Any metal from the precursor by itself grows at this compound face's rates, though it would soon cover the face, so such growth may be false. The precursor's carbon has no sink in the model's main runs, so any that stays shuts the face, and limits the growth by assumption. A lack of deposition by the precursor alone, or a window's upper end, is therefore no sign that it's stable. In the other limit, if its carbon can also become graphite with no barrier, which may be too easy, the precursor alone first goes on depositing at 450 °C in rev-vdW-DF2. Only bare C atoms and chains become graphite, so any other fragments can jam the face, and delay that by over 100 K. "}, {"member": "SiH3CH3", "note": "None up to 923 K in rev-vdW-DF2, r²SCAN+rVV10, optB88-vdW and RPBE. Any metal from the precursor by itself grows at this compound face's rates, though it would soon cover the face, so such growth may be false. The precursor's carbon has no sink in the model's main runs, so any that stays shuts the face, and limits the growth by assumption. A lack of deposition by the precursor alone, or a window's upper end, is therefore no sign that it's stable. In the other limit, if its carbon can also become graphite with no barrier, which may be too easy, the precursor alone first goes on depositing at 450 °C in rev-vdW-DF2. Only bare C atoms and chains become graphite, so any other fragments can jam the face, and delay that by over 100 K."}, {"member": "SiH3Cl", "note": "None up to 923 K in rev-vdW-DF2, r²SCAN+rVV10, optB88-vdW and RPBE. Any metal from the precursor by itself grows at this compound face's rates, though it would soon cover the face, so such growth may be false. The precursor's carbon has no sink in the model's main runs, so any that stays shuts the face, and limits the growth by assumption. A lack of deposition by the precursor alone, or a window's upper end, is therefore no sign that it's stable. In the other limit, if its carbon can also become graphite with no barrier, which may be too easy, the precursor alone first goes on depositing at 450 °C in rev-vdW-DF2. Only bare C atoms and chains become graphite, so any other fragments can jam the face, and delay that by over 100 K. "}, {"member": "SiH3N(CH3)2", "note": "None up to 923 K in rev-vdW-DF2, r²SCAN+rVV10, optB88-vdW and RPBE. Any metal from the precursor by itself grows at this compound face's rates, though it would soon cover the face, so such growth may be false. The precursor's carbon has no sink in the model's main runs, so any that stays shuts the face, and limits the growth by assumption. A lack of deposition by the precursor alone, or a window's upper end, is therefore no sign that it's stable. In the other limit, if its carbon can also become graphite with no barrier, which may be too easy, the precursor alone first goes on depositing at 450 °C in rev-vdW-DF2. Only bare C atoms and chains become graphite, so any other fragments can jam the face, and delay that by over 100 K."}, {"member": "SiH4", "note": "None up to 923 K in rev-vdW-DF2, r²SCAN+rVV10, optB88-vdW and RPBE. Any metal from the precursor by itself grows at this compound face's rates, though it would soon cover the face, so such growth may be false. The precursor's carbon has no sink in the model's main runs, so any that stays shuts the face, and limits the growth by assumption. A lack of deposition by the precursor alone, or a window's upper end, is therefore no sign that it's stable. In the other limit, if its carbon can also become graphite with no barrier, which may be too easy, the precursor alone first goes on depositing at 450 °C in rev-vdW-DF2. Only bare C atoms and chains become graphite, so any other fragments can jam the face, and delay that by over 100 K."}, {"member": "SiH4 and then H2", "note": "None up to 923 K in rev-vdW-DF2, r²SCAN+rVV10, optB88-vdW and RPBE. Any metal from the precursor by itself grows at this compound face's rates, though it would soon cover the face, so such growth may be false. The precursor's carbon has no sink in the model's main runs, so any that stays shuts the face, and limits the growth by assumption. A lack of deposition by the precursor alone, or a window's upper end, is therefore no sign that it's stable. In the other limit, if its carbon can also become graphite with no barrier, which may be too easy, the precursor alone first goes on depositing at 450 °C in rev-vdW-DF2. Only bare C atoms and chains become graphite, so any other fragments can jam the face, and delay that by over 100 K."}, {"member": "SiHCl3 and then H2", "note": "None up to 923 K in rev-vdW-DF2 and RPBE. Any metal from the precursor by itself grows at this compound face's rates, though it would soon cover the face, so such growth may be false. The precursor's carbon has no sink in the model's main runs, so any that stays shuts the face, and limits the growth by assumption. A lack of deposition by the precursor alone, or a window's upper end, is therefore no sign that it's stable. In the other limit, if its carbon can also become graphite with no barrier, which may be too easy, the precursor alone first goes on depositing at 450 °C in rev-vdW-DF2. Only bare C atoms and chains become graphite, so any other fragments can jam the face, and delay that by over 100 K. ", "r²SCAN+rVV10": 698.0}]}, {"quantity": "the width of the film's window of self-limited growth up to 400 °C, in K (25 for each temperature in it)", "methods_and_checks": ["Our own mean-field simulations of thermal ALD on one face of the film, every 25 °C from 50 to 650 °C, with rate constants from plane-wave DFT: rev-vdW-DF2's structures and vibrations, and each functional's single points. Doses are 10 Pa of the precursor for 2 s and 100 Pa of each co-reactant for 10 s. optB88-vdW is close kin to rev-vdW-DF2, and RPBE has no dispersion, which can give a molecule a false barrier to landing. The model has only the film's own surface and buries free carbon only where a quantity says so, so it can miss the decomposition that ends a real window. It assumes that by-products never return, so that an uphill cycle can run, that a dose of Si or B limits itself, and that just one layer of a compound film can react in a cycle, and mixes freely. It also assumes that H and a co-reactant's own species don't crowd the precursor's, though in DFT's layers they do. Many windows rest on that, so a note gives rev-vdW-DF2's value with shared crowding where it differs. Each cycle has its own list of steps, whose choice can change a carbon-bearing precursor's growth hundreds of times, and decide whether there is any. A full layer can jam, since a step's products need their whole size in it, which can give a false lack of growth. Growth can be very sensitive to those sizes: making one residue 7% smaller cut one cycle's a hundredfold, and giving fragments that differ only in H their own sizes, in place of one, moved some onsets by over 200 K, in several functionals alike. Growth counts as the film's where it's near its composition, the precursor doesn't go on depositing with its residues, and no one foreign solid stays favoured, with over one atom a nm² of its foreign elements on the face, through all the doses (in unlimited growth, the precursor's) of the last cycle, or of most of the last ones where they swing. One usually is after some dose, so a real film may be impure. Growth doesn't count as self-limited where a longer dose of the precursor, or of a co-reactant with Al or Zn, was found to raise the deposit steeply, to several layers. All four functionals put every checked deposition from a halide, a carbonyl or RuO4 too far uphill, by about half of its enthalpy's mean size, so a lack of growth, or etching, may be false even where they agree. This model missed our pass mark against published processes (70% of each outcome right, and temperatures within 50 K, better than guessing their median and 75% in order). So did an earlier version, whose cases guided its changes. It ran at its own doses, on flat faces, and is fitted to no case, but wasn't built blind to any. Growth counted, self-limited or not, at any temperature that the paper tried, unless one foreign solid stayed favoured. The figures are rev-vdW-DF2's. Its new cases are too few for a pass. Of 6 processes that grew the metal, it grew it in 3, but all of those are just old cases with one more dose. In 6 that grew an oxide or a nitride, it grew no metal, but nothing else either. For 7 precursors, its temperatures of decomposition were a mean 219 K from the published ones (42% of the absolute temperature; +162 K with its sign), or 120 K (23%; +40 K) if their carbon can become graphite, against 85 K for guessing their median. Many of the published ones are only upper bounds, and one is disputed. On the old cases, which are no test of the changes, it grew the metal in 19 of the 24 that did (RPBE in 4, and rev-vdW-DF2 in 2 if every adsorbate crowds every other), and wrongly in 3 of the 11 that didn't. It was off by 78 K (16%; +58 K) in 18 lowest reported temperatures of growth, against 47 K for guessing, and by 267 K (50%; +255 K) in 8 of decomposition, or 126 K (24%; +37 K) with graphite, against 86 K. Temperatures outside 50 to 650 °C count as those ends, and without graphite 9 of the 15 precursors didn't decompose below 650 °C. Most of the processes that grew the metal burn the ligands of Ru, Rh or Ir, and none confirms the model's growth from a chloride, or of a silicide or an aluminide. The model also missed our pass mark on published processes for Co, Cu, Ni, Pt, W and four nitrides, with no silicide or aluminide among them. They were listed beforehand, but the model was then changed after runs on closely related cycles, and a few weren't calculated. In rev-vdW-DF2 it grew the metal in 13 of 15 that did (7 if every adsorbate crowds every other, and 4 in RPBE), though two of those were only a Cu precursor's own decomposition. The count stayed at 13 until more of nitrogen's steps were added, which made it 14, but that came after these results had been seen, so the gain is no test. It grew the metal in just 2 of 12 more that had been set aside as poorer tests. It grew a conducting nitride in 2 of 10 that did, and only from 450 °C. Of 28 that gave an oxide, another nitride or nothing, it wrongly grew the conductor in 11 (4 with that crowding), and nothing in 14. With O₂ or O₃ as the only co-reactant, all 12 processes of Co, Cu, Ni and W really gave oxides, but it gave the metal in 7. It was off by a mean 122 K (23% of the absolute temperature; +89 K with its sign) in 11 lowest reported temperatures of growth, most of all on the nitrides, against 79 K for guessing their median. In 11 temperatures of decomposition, many only bounds and none on Cu or Ni, it was off by 264 K (51%; +264 K), or 135 K (26%; +84 K) with graphite, against 66 K. Those figures count as 650 °C the 2 that didn't grow below that, and the 7 that didn't decompose (1 with graphite)."], "members": [{"member": "Si2Cl6 and then H2", "note": "Any metal from the precursor by itself grows at this compound face's rates, though it would soon cover the face, so such growth may be false. The precursor's carbon has no sink in the model's main runs, so any that stays shuts the face, and limits the growth by assumption. A lack of deposition by the precursor alone, or a window's upper end, is therefore no sign that it's stable. In the other limit, if its carbon can also become graphite with no barrier, which may be too easy, the precursor alone first goes on depositing at 450 °C in rev-vdW-DF2. Only bare C atoms and chains become graphite, so any other fragments can jam the face, and delay that by over 100 K.", "rev-vdW-DF2": 0.0, "r²SCAN+rVV10": 0.0, "optB88-vdW": 0.0, "RPBE": 0.0}, {"member": "Si2H6", "note": "Any metal from the precursor by itself grows at this compound face's rates, though it would soon cover the face, so such growth may be false. The precursor's carbon has no sink in the model's main runs, so any that stays shuts the face, and limits the growth by assumption. A lack of deposition by the precursor alone, or a window's upper end, is therefore no sign that it's stable. In the other limit, if its carbon can also become graphite with no barrier, which may be too easy, the precursor alone first goes on depositing at 450 °C in rev-vdW-DF2. Only bare C atoms and chains become graphite, so any other fragments can jam the face, and delay that by over 100 K.", "rev-vdW-DF2": 0.0, "r²SCAN+rVV10": 0.0, "optB88-vdW": 0.0, "RPBE": 0.0}, {"member": "Si3H8", "note": "Any metal from the precursor by itself grows at this compound face's rates, though it would soon cover the face, so such growth may be false. The precursor's carbon has no sink in the model's main runs, so any that stays shuts the face, and limits the growth by assumption. A lack of deposition by the precursor alone, or a window's upper end, is therefore no sign that it's stable. In the other limit, if its carbon can also become graphite with no barrier, which may be too easy, the precursor alone first goes on depositing at 450 °C in rev-vdW-DF2. Only bare C atoms and chains become graphite, so any other fragments can jam the face, and delay that by over 100 K.", "rev-vdW-DF2": 0.0, "r²SCAN+rVV10": 0.0, "optB88-vdW": 0.0, "RPBE": 0.0}, {"member": "SiCl4 and then H2", "note": "Any metal from the precursor by itself grows at this compound face's rates, though it would soon cover the face, so such growth may be false. The precursor's carbon has no sink in the model's main runs, so any that stays shuts the face, and limits the growth by assumption. A lack of deposition by the precursor alone, or a window's upper end, is therefore no sign that it's stable. In the other limit, if its carbon can also become graphite with no barrier, which may be too easy, the precursor alone first goes on depositing at 450 °C in rev-vdW-DF2. Only bare C atoms and chains become graphite, so any other fragments can jam the face, and delay that by over 100 K.", "rev-vdW-DF2": 0.0, "r²SCAN+rVV10": 0.0, "optB88-vdW": 0.0, "RPBE": 0.0}, {"member": "SiH2Cl2", "note": "Any metal from the precursor by itself grows at this compound face's rates, though it would soon cover the face, so such growth may be false. The precursor's carbon has no sink in the model's main runs, so any that stays shuts the face, and limits the growth by assumption. A lack of deposition by the precursor alone, or a window's upper end, is therefore no sign that it's stable. In the other limit, if its carbon can also become graphite with no barrier, which may be too easy, the precursor alone first goes on depositing at 450 °C in rev-vdW-DF2. Only bare C atoms and chains become graphite, so any other fragments can jam the face, and delay that by over 100 K. ", "rev-vdW-DF2": 0.0, "r²SCAN+rVV10": 0.0, "optB88-vdW": 0.0, "RPBE": 0.0}, {"member": "SiH2I2", "note": "Any metal from the precursor by itself grows at this compound face's rates, though it would soon cover the face, so such growth may be false. The precursor's carbon has no sink in the model's main runs, so any that stays shuts the face, and limits the growth by assumption. A lack of deposition by the precursor alone, or a window's upper end, is therefore no sign that it's stable. In the other limit, if its carbon can also become graphite with no barrier, which may be too easy, the precursor alone first goes on depositing at 450 °C in rev-vdW-DF2. Only bare C atoms and chains become graphite, so any other fragments can jam the face, and delay that by over 100 K. ", "rev-vdW-DF2": 0.0, "r²SCAN+rVV10": 0.0, "optB88-vdW": 0.0, "RPBE": 0.0}, {"member": "SiH3CH3", "note": "Any metal from the precursor by itself grows at this compound face's rates, though it would soon cover the face, so such growth may be false. The precursor's carbon has no sink in the model's main runs, so any that stays shuts the face, and limits the growth by assumption. A lack of deposition by the precursor alone, or a window's upper end, is therefore no sign that it's stable. In the other limit, if its carbon can also become graphite with no barrier, which may be too easy, the precursor alone first goes on depositing at 450 °C in rev-vdW-DF2. Only bare C atoms and chains become graphite, so any other fragments can jam the face, and delay that by over 100 K.", "rev-vdW-DF2": 0.0, "r²SCAN+rVV10": 0.0, "optB88-vdW": 0.0, "RPBE": 0.0}, {"member": "SiH3Cl", "note": "Any metal from the precursor by itself grows at this compound face's rates, though it would soon cover the face, so such growth may be false. The precursor's carbon has no sink in the model's main runs, so any that stays shuts the face, and limits the growth by assumption. A lack of deposition by the precursor alone, or a window's upper end, is therefore no sign that it's stable. In the other limit, if its carbon can also become graphite with no barrier, which may be too easy, the precursor alone first goes on depositing at 450 °C in rev-vdW-DF2. Only bare C atoms and chains become graphite, so any other fragments can jam the face, and delay that by over 100 K. ", "rev-vdW-DF2": 0.0, "r²SCAN+rVV10": 0.0, "optB88-vdW": 0.0, "RPBE": 0.0}, {"member": "SiH3N(CH3)2", "note": "Any metal from the precursor by itself grows at this compound face's rates, though it would soon cover the face, so such growth may be false. The precursor's carbon has no sink in the model's main runs, so any that stays shuts the face, and limits the growth by assumption. A lack of deposition by the precursor alone, or a window's upper end, is therefore no sign that it's stable. In the other limit, if its carbon can also become graphite with no barrier, which may be too easy, the precursor alone first goes on depositing at 450 °C in rev-vdW-DF2. Only bare C atoms and chains become graphite, so any other fragments can jam the face, and delay that by over 100 K.", "rev-vdW-DF2": 0.0, "r²SCAN+rVV10": 0.0, "optB88-vdW": 0.0, "RPBE": 0.0}, {"member": "SiH4", "note": "Any metal from the precursor by itself grows at this compound face's rates, though it would soon cover the face, so such growth may be false. The precursor's carbon has no sink in the model's main runs, so any that stays shuts the face, and limits the growth by assumption. A lack of deposition by the precursor alone, or a window's upper end, is therefore no sign that it's stable. In the other limit, if its carbon can also become graphite with no barrier, which may be too easy, the precursor alone first goes on depositing at 450 °C in rev-vdW-DF2. Only bare C atoms and chains become graphite, so any other fragments can jam the face, and delay that by over 100 K.", "rev-vdW-DF2": 0.0, "r²SCAN+rVV10": 0.0, "optB88-vdW": 0.0, "RPBE": 0.0}, {"member": "SiH4 and then H2", "note": "Any metal from the precursor by itself grows at this compound face's rates, though it would soon cover the face, so such growth may be false. The precursor's carbon has no sink in the model's main runs, so any that stays shuts the face, and limits the growth by assumption. A lack of deposition by the precursor alone, or a window's upper end, is therefore no sign that it's stable. In the other limit, if its carbon can also become graphite with no barrier, which may be too easy, the precursor alone first goes on depositing at 450 °C in rev-vdW-DF2. Only bare C atoms and chains become graphite, so any other fragments can jam the face, and delay that by over 100 K.", "rev-vdW-DF2": 0.0, "r²SCAN+rVV10": 0.0, "optB88-vdW": 0.0, "RPBE": 0.0}, {"member": "SiHCl3 and then H2", "note": "Any metal from the precursor by itself grows at this compound face's rates, though it would soon cover the face, so such growth may be false. The precursor's carbon has no sink in the model's main runs, so any that stays shuts the face, and limits the growth by assumption. A lack of deposition by the precursor alone, or a window's upper end, is therefore no sign that it's stable. In the other limit, if its carbon can also become graphite with no barrier, which may be too easy, the precursor alone first goes on depositing at 450 °C in rev-vdW-DF2. Only bare C atoms and chains become graphite, so any other fragments can jam the face, and delay that by over 100 K. ", "rev-vdW-DF2": 0.0, "r²SCAN+rVV10": 0.0, "optB88-vdW": 0.0, "RPBE": 0.0}], "agreement": {"margin": 25.0, "all methods but RPBE": {"on_each_member's_sign": {"agree": 0, "disagree": 0, "too_close_to_tell": 12}, "on_each_pair's_order": {"agree": 0, "disagree": 0, "too_close_to_tell": 66}}, "all methods": {"on_each_member's_sign": {"agree": 0, "disagree": 0, "too_close_to_tell": 12}, "on_each_pair's_order": {"agree": 0, "disagree": 0, "too_close_to_tell": 66}}, "r²SCAN+rVV10 against rev-vdW-DF2": {"on_each_member's_sign": {"agree": 0, "disagree": 0, "too_close_to_tell": 12}, "on_each_pair's_order": {"agree": 0, "disagree": 0, "too_close_to_tell": 66}, "mean_difference": 0.0, "mean_absolute_difference_as_percent_of_the_mean_size": null, "mean_absolute_difference_in_changes_between_members_as_percent_of_their_mean_size": null}, "optB88-vdW against rev-vdW-DF2": {"on_each_member's_sign": {"agree": 0, "disagree": 0, "too_close_to_tell": 12}, "on_each_pair's_order": {"agree": 0, "disagree": 0, "too_close_to_tell": 66}, "mean_difference": 0.0, "mean_absolute_difference_as_percent_of_the_mean_size": null, "mean_absolute_difference_in_changes_between_members_as_percent_of_their_mean_size": null}, "RPBE against rev-vdW-DF2": {"on_each_member's_sign": {"agree": 0, "disagree": 0, "too_close_to_tell": 12}, "on_each_pair's_order": {"agree": 0, "disagree": 0, "too_close_to_tell": 66}, "mean_difference": 0.0, "mean_absolute_difference_as_percent_of_the_mean_size": null, "mean_absolute_difference_in_changes_between_members_as_percent_of_their_mean_size": null}}}]}